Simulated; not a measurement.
{"formula": "Zr4PtGa", "space_group": "P4/mcc", "property": "plasma frequency and Fermi velocity", "method": {"name": "r²SCAN", "program": "The DFT code and BoltzTraP2 26.3.1", "known_error": "In our tests on 28 metals, its plasma frequencies missed the measured ones by 13% in the median and were mostly too high, most of all in the magnets Fe and FeSn, at 1.7 and 2.6 times the measured."}, "notes": ["BoltzTraP2 interpolated the bands from 2040 irreducible k-points. The sums over the Fermi surface are at 300 K, without spin–orbit coupling. The plasma frequency is Drude's, unscreened. All electrons are taken to have one mean free path λ, which isn't calculated. Correlations that make electrons heavier are left out.", "These are the figures of the magnetic order that is given, and can change much with that order."], "caution": "The crystal's structure or ground state is in some doubt; see the notes after the results.", "structure": {"cell": {"a": 6.704, "c": 5.448}, "sites": [["Zr", "8m", 0.1567, 0.3409, 0], ["Pt", "2a", 0, 0, 0.25], ["Ga", "2c", 0.5, 0.5, 0.25]], "relaxed_in": "r²SCAN", "starting_structure": "a guess, made by putting other elements into a known structure and scaling its cell"}, "values": {"plasma_frequency_eV": 2.54, "rms_fermi_velocity_1e5_m_per_s": 2.43, "resistivity_times_mean_free_path_1e-16_ohm_m2": 20.1, "lowest_plasma_frequency_eV": 2.17, "highest_plasma_frequency_eV": 3.16, "resistivity_times_mean_free_path_along_best_axis_1e-16_ohm_m2": 13.7, "resistivity_times_mean_free_path_along_worst_axis_1e-16_ohm_m2": 26.3}, "ground_state": {"method": "r²SCAN", "program": "dft", "energy_above_hull_meV_per_atom": 15, "magnetic_order": "antiferromagnetic"}, "notes_on_the_results": {"notes": ["The plasma frequency is 2.17 eV in the ab plane and 3.16 along c, with a root mean square of 2.54. On their own k-mesh, these sums have 0.86 states per eV and atom at the Fermi level.", "The resistivity times λ is 26.3 × 10⁻¹⁶ Ω m² in the ab plane and 13.7 along c, with a harmonic mean of 20.1.", "The remaining notes are on the crystal's structure and ground state.", "Each spin is spread over several atoms or lies between them. The spin density's absolute value adds up to 0.82 μB per formula unit, and the moments within atomic spheres, without their signs, to 0.38. The state that counts as parallel spins has a net moment of 0.39 μB per formula unit. DFT often gives a metal weak moments that the real one lacks, so this one's may not be real.", "A further run with spin–orbit coupling ended with markedly other moments than the ground state's, which may or may not be the coupling's doing."]}, "run_times": {"this_property": ["r²SCAN single point with band energies, 2 runs (24 atoms, 180 k-points, spin-polarised): 2.1 min (bands at 54 k-points) and 2.7 min (bands at 27 k-points) on 4 vCPUs (Intel Xeon).", "r²SCAN single point with band energies, 16 runs (24 atoms, 180 k-points, spin-polarised): from 98 s (bands at 256 k-points) to 6.3 min (bands at 320 k-points) on 16 vCPUs (Intel Xeon), summing to 44 min.", "BoltzTraP2, band interpolation and Boltzmann transport, 6 runs (24 atoms): from 5 s (40 bands, 27 irreducible k-points) to 52 s (44 bands, 2,040 irreducible k-points) on 4 vCPUs (AMD EPYC), summing to 93 s.", "Together these used 12 vCPU-hours."]}}